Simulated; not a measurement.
{"property": "segregation of a dopant, solute or vacancy to a planar fault", "host": "SiC", "host_structure": "4H", "fault": "double Shockley stacking fault (6,2) on (0 0 0 1)", "guest": "Sb on a site of Si, at a charge of +1", "series": ["Guests on sites of Si at the double Shockley stacking fault (6,2) on (0 0 0 1) in 4H-SiC"], "definition": "A segregation energy is that of the cell with the guest at a site, less that with it at the reference, 13.5 Å from the fault's middle. A negative one means that the fault binds the guest. The fault's numbers are Zhdanov's, counted towards the Si face. The cell has a uniform background of opposite charge, and no free carriers. The record is for this charge alone, which needn't be the stable one. The fault is polar: in r²SCAN an electron's potential energy steps by −0.258 eV across it, as the height rises towards the cation face. So a positive guest lies 0.258 eV higher anywhere above the fault, until free carriers screen the step. Its energies are shifted to count from the crystal on the other side, with the repeated cell's own field taken out. Every method takes r²SCAN's step, so they agree more than they otherwise would. The perfect crystal has two unlike sites, and the reference is the lower, which is hexagonal. Far from the fault the cubic one lies 0.026 eV higher in r²SCAN, and that much of such a site's energy isn't the fault's doing.", "method": "r²SCAN in VASP 6.6.1, with plane waves and PAW, in a fixed periodic cell of 288 sites, in which the faults lie 30 Å apart and the guest 10.7 Å from its images. The learned potential PET-MAD, which knows no charge, relaxed 24 starts, with the guest or its neighbours pushed off each site. r²SCAN relaxed every atom, from each ideal site, shaken and without symmetry. It took the PAW files C, Si and Sb_GW, and our own optimiser moved the atoms. Any Bader charges are critic2's, on VASP's grid, and any moments are within the PAW spheres. The plane waves had a cutoff of 500 eV, with Gaussian smearing of 0.01 eV, and energies are taken to zero width. The k-mesh was 2×2×1, shifted off Γ. Each final structure was run with and without spin, unless it had closed shells and a gap of over 0.4 eV, and the lower state kept. HSE06 and PBEsol repeated the main sites as single points on r²SCAN's structures, at 500 and 500 eV. The structures were scaled by 1.001 for PBEsol, which brings the pure host to that functional's own volume. HSE06 began from r²SCAN's spin, at the one k-point (¼, ¼, ¼) and with a coarser grid for the orbitals, and its energies add r²SCAN's change from those to its own mesh and grid. There is no spin–orbit coupling, and no vibration or temperature. Neighbours are listed out to 2.30 Å, or to 1.22 times the nearest one's distance if that is more. The clean fault's and the perfect crystal's values are from smaller cells, with their own meshes and cutoffs. VASP's warning BRMIX is harmless where it comes from starting a charged cell with neutral atoms' densities.", "known_errors": "No segregation energy has been checked against a measurement. Wider or longer cells moved ten guests' energies by 0.003 eV (3%) on average, and at most by 0.019. A search with about three times the starts, and harder shakes, changed one of 32 cases drawn at random by over 0.01 eV: an interstitial H, by 0.08. None of those guests had a lone pair. Any checks and tests that are quoted were made in another program, our DFT code, on like cells. On 33 cases in semiconductors, the two programs' segregation energies differed on average by 0.005 eV (2%) in r²SCAN and 0.004 (2%) in HSE06, and at most by 0.04 of 1.5 eV.", "segregation_energy_on_the_site_nearest_the_fault's_middle_eV": {"r2SCAN": 0.121, "HSE06": 0.117, "PBEsol": 0.115}, "agreement": "The methods agree on the sign. They span 0.006, or 5% of their mean size.", "lowest_site_near_the_fault": {"height_ang": -3.46, "segregation_energy_eV": {"r2SCAN": 0.053, "HSE06": 0.048, "PBEsol": 0.05}}, "sites": [{"height_ang": -0.95, "segregation_energy_eV": {"r2SCAN": 0.121, "HSE06": 0.117, "PBEsol": 0.115}, "r2SCAN": {"without_the_guest": {"stacking": "cubic", "neighbours_ang": "3 C at 1.883, 1 C at 1.888"}, "neighbours_ang": "3 C at 2.060, 1 C at 2.065", "move_off_the_site_ang": 0.0, "bader_charge_e": 1.7, "gap_on_a_mesh_that_misses_the_band_edges_eV": 1.95}}, {"height_ang": 1.57, "segregation_energy_eV": {"r2SCAN": 0.186, "HSE06": 0.184, "PBEsol": 0.179}, "r2SCAN": {"without_the_guest": {"stacking": "cubic", "neighbours_ang": "3 C at 1.883, 1 C at 1.888"}, "neighbours_ang": "3 C at 2.060, 1 C at 2.065", "move_off_the_site_ang": 0.0, "bader_charge_e": 1.7, "gap_on_a_mesh_that_misses_the_band_edges_eV": 1.91}}, {"height_ang": -3.46, "segregation_energy_eV": {"r2SCAN": 0.053, "HSE06": 0.048, "PBEsol": 0.05}, "r2SCAN": {"without_the_guest": {"stacking": "cubic", "neighbours_ang": "3 C at 1.883, 1 C at 1.888"}, "neighbours_ang": "3 C at 2.060, 1 C at 2.065", "move_off_the_site_ang": 0.0, "bader_charge_e": 1.7, "gap_on_a_mesh_that_misses_the_band_edges_eV": 2.04}}, {"height_ang": 4.08, "segregation_energy_eV": {"r2SCAN": 0.256}, "r2SCAN": {"without_the_guest": {"stacking": "cubic", "neighbours_ang": "4 C at 1.884"}, "neighbours_ang": "4 C at 2.060", "move_off_the_site_ang": 0.0, "bader_charge_e": 1.7, "gap_on_a_mesh_that_misses_the_band_edges_eV": 1.93}}, {"height_ang": -13.53, "role": "the reference", "stands_at_eV": 0.0, "r2SCAN": {"without_the_guest": {"stacking": "hexagonal", "neighbours_ang": "3 C at 1.885, 1 C at 1.892"}, "neighbours_ang": "3 C at 2.062, 1 C at 2.068", "move_off_the_site_ang": 0.0, "bader_charge_e": 1.7, "gap_on_a_mesh_that_misses_the_band_edges_eV": 2.41}}, {"height_ang": 14.15, "segregation_energy_eV": {"r2SCAN": 0.284}, "r2SCAN": {"without_the_guest": {"stacking": "cubic", "neighbours_ang": "4 C at 1.883"}, "neighbours_ang": "4 C at 2.058", "move_off_the_site_ang": 0.0, "bader_charge_e": 1.7, "gap_on_a_mesh_that_misses_the_band_edges_eV": 2.35}}], "clean_fault_r2SCAN": {"energy_mJ_per_m2": -1.0, "expansion_along_the_normal_ang": -0.014, "volume_for_each_site_ang3": 10.31}, "perfect_crystal_r2SCAN": {"space_group": "P6_3mc (186)", "unstrained_cell_to_which_the_indices_refer": {"a_ang": 3.076, "b_ang": 3.076, "c_ang": 10.071, "alpha": 90.0, "beta": 90.0, "gamma": 120.0}, "bulk_modulus_at_fixed_shape_and_sites_GPa": 228, "unstrained_gap_on_its_own_denser_mesh_eV": 2.61}, "structures_r2SCAN": {"about": "The atoms are those nearest the guest, in Å from it, with z along the fault's normal.", "cell_ang": [[9.228, -5.328, 0.0], [0.0, 10.655, 0.0], [-1.538, 0.888, 30.199]], "at_a_height_of_-0.95_ang": ["Sb 0.000 0.000 0.000", "C 1.681 -0.970 -0.690", "C -1.681 -0.970 -0.691", "C 0.000 1.941 -0.691", "C 0.000 0.000 2.065", "Si 1.568 2.713 0.001", "Si 3.133 0.002 0.001", "Si -1.566 -2.714 0.001", "Si 1.565 -2.714 0.001", "Si -3.133 0.002 0.001", "Si -1.568 2.713 0.001", "Si 1.571 0.907 2.569", "Si 0.000 -1.814 2.569", "Si -1.571 0.907 2.569", "Si 1.565 -0.903 -2.576", "Si -1.566 -0.904 -2.577", "Si 0.000 1.808 -2.576"], "at_the_reference": ["Sb 0.000 0.000 0.000", "C 0.000 1.939 -0.699", "C -1.680 -0.970 -0.699", "C 1.680 -0.970 -0.699", "C 0.000 0.000 2.068", "Si 1.564 2.714 -0.001", "Si 3.132 -0.003 -0.001", "Si -1.569 -2.711 -0.001", "Si 1.568 -2.711 -0.001", "Si -3.132 -0.003 -0.001", "Si -1.564 2.714 -0.001", "Si 0.000 1.814 2.573", "Si -1.571 -0.907 2.573", "Si 1.571 -0.907 2.573", "Si -1.566 -0.903 -2.584", "Si -0.001 1.807 -2.584", "Si 1.564 -0.903 -2.584"]}, "run_times": ["r²SCAN relaxation of the perfect crystal, in VASP (8 atoms): 614 s on 16 vCPUs (AMD EPYC).", "r²SCAN relaxation of a fault, with single points of it and of the perfect crystal, in VASP, 2 runs (24 to 40 atoms): 540 to 1,242 s each on 32 vCPUs (AMD EPYC).", "a search of a guest's sites and forms on the learned potential PET-MAD (288 atoms): 220 s on 16 vCPUs (AMD EPYC).", "r²SCAN runs of the wide cell without a guest, in VASP, 2 runs (288 atoms): 1,038 to 5,371 s each on 32 vCPUs (AMD EPYC, Intel Xeon).", "r²SCAN relaxation and single point of a guest at one site, in VASP, 6 runs (288 atoms): 2,633 to 5,685 s each on 32 vCPUs (AMD EPYC, Intel Xeon).", "HSE06 single points on r²SCAN's structures, in VASP, 4 runs (288 atoms): 3,241 to 3,925 s each on 32 vCPUs (AMD EPYC, Intel Xeon).", "PBEsol search for the perfect crystal's volume, in VASP (8 atoms): 41 s on 16 vCPUs (AMD EPYC).", "PBEsol single points on r²SCAN's structures, in VASP, 4 runs (288 atoms): 512 to 584 s each on 32 vCPUs (AMD EPYC, Intel Xeon)."]}